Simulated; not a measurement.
{"title": "Ordered monolayers of R–PO(OH)₂ (R = ethyl) on bare Ni(111)", "method": "Plane-wave PAW DFT in VASP 6.6.1, at 0 K with no vibrations. rev-vdW-DF2 relaxed the structures, and r²SCAN+rVV10, optB88-vdW and BEEF-vdW are single points on those. The three vdW-DFs use VASP's recommended PAW datasets at 500 eV, and r²SCAN+rVV10 harder ones at 600 eV. The single points have real-space projectors, a dipole correction and on a metal a finer mesh of k-points than the relaxations. Smearing is Gaussian, of 0.15 eV on a metal and otherwise 0.03, and energies are extrapolated to none. At each density, rigid molecules with extended chains were packed from random starts, the learned potential PET-MAD-S with D3 relaxed and varied the best of those, and DFT relaxed the lowest few. The free molecule is the lowest of up to four conformers, with its chain extended. A second search on the potential began from the lowest arrangements of the heads and their protons that it had found with ethyl tails. The face is a ferromagnet, with collinear spins.", "known_errors": "This kind of calculation missed our marks against measured monolayers, each of which was compared at its measured density, or else at the one with the lowest energy per molecule. For 33 layers the change of work function was off by 0.5 to 0.6 eV (69 to 87%, by the functional), mostly too negative, which is about as poor as guessing one value. Only 8 of those were measured from a clean face, and there rev-vdW-DF2 was off by 0.4 eV (56%). The tilts of 22 were off by 23° (109%), mostly too large. The thicknesses of 13 were off by 18%, and the densities of 18 by 19%, both mostly too small. The energies are unchecked. A second, harder search of 55 random layers found a packing over 0.1 eV lower for 3 of them, by up to 0.3 eV (16%). It moved their changes of work function, which depend strongly on the packing, by about 0.14 eV (12%) on average, and by up to 1.6 eV. Finer k-points moved 16 layers' energies by at most 0.02 eV (0.3% on average). The layer is a perfect crystal with at most three molecules in its cell, on a flat face. So small a cell can space the heads unevenly, which overstates a layer's crowding. A real layer has disordered chains, domains and pinholes, and may rebuild the face, as thiolates do on Cu, Ag and Au by binding adatoms. The search started from the stated form of the head, with acidic protons free to move, so another form may be lower. No barrier to forming the layer, or to its falling apart, was calculated. The energies leave out the entropy that a gas loses on binding, and any solvent, so they don't by themselves say which density forms. ", "face": {"name": "bare Ni(111)", "made": "The slab was cut from the bulk crystal, with 4 atomic layers. The lowest 2 are held at the bulk's places. It keeps the lattice constants of r²SCAN+rVV10, and was relaxed again in each layer's own cell."}, "molecule": {"formula": "C₂H₇O₃P", "smiles": "OP(=O)(O)CC", "R": "ethyl"}, "equation": "R–PO(OH)₂ → RPO₃H* + ½ H₂", "notation": "* marks what is on the face, and a negative energy is downhill from the clean face and the gas. A tilt is from the face's normal, and the thickness runs from the clean face's highest atom to each molecule's highest, both other than H, and is averaged over the cell's molecules. The change of work function is that of the vacuum level over the face, against that under the slab. The change of moment is the whole cell's spin less the clean slab's, and is uncertain by about 0.2 μB, a third of a thiolate's.", "layers": [{"molecules_per_nm²": 4.81, "area_per_molecule_Å²": 20.8, "molecules_in_the_cell": 1, "k_points": "8×10, and 6×7 in r²SCAN+rVV10", "energy_of_the_equation_per_molecule_eV": {"rev-vdW-DF2": -1.58, "r²SCAN+rVV10": -1.99, "optB88-vdW": -1.79, "BEEF-vdW": -1.09}, "energy_per_area_in_rev-vdW-DF2_eV_per_nm²": -7.6, "change_of_work_function_eV": {"rev-vdW-DF2": -1.29, "r²SCAN+rVV10": -1.19, "optB88-vdW": -1.24, "BEEF-vdW": -1.11}, "change_of_moment_per_molecule_μB": {"rev-vdW-DF2": 0.2, "r²SCAN+rVV10": 0.1, "optB88-vdW": 0.2, "BEEF-vdW": 0.2}, "work_function_of_the_clean_slab_eV": {"rev-vdW-DF2": 5.37, "r²SCAN+rVV10": 5.02, "optB88-vdW": 5.38, "BEEF-vdW": 5.28}, "thickness_Å": 5.5, "each_molecule's_bonds_to_the_face_Å": ["O–Ni 1.94, O–Ni 2.00"], "packings_relaxed_with_the_potential": 224, "DFT's_other_packings_above_it_eV_per_molecule": [0.14, 0.16]}, {"molecules_per_nm²": 3.85, "area_per_molecule_Å²": 26.0, "molecules_in_the_cell": 1, "k_points": "7×10, and 5×8 in r²SCAN+rVV10", "energy_of_the_equation_per_molecule_eV": {"rev-vdW-DF2": -1.52, "r²SCAN+rVV10": -1.95, "optB88-vdW": -1.7, "BEEF-vdW": -1.03}, "energy_per_area_in_rev-vdW-DF2_eV_per_nm²": -5.8, "change_of_work_function_eV": {"rev-vdW-DF2": -1.15, "r²SCAN+rVV10": -1.07, "optB88-vdW": -1.1, "BEEF-vdW": -0.98}, "change_of_moment_per_molecule_μB": {"rev-vdW-DF2": 0.2, "r²SCAN+rVV10": 0.2, "optB88-vdW": 0.2, "BEEF-vdW": 0.2}, "work_function_of_the_clean_slab_eV": {"rev-vdW-DF2": 5.37, "r²SCAN+rVV10": 5.01, "optB88-vdW": 5.39, "BEEF-vdW": 5.28}, "thickness_Å": 4.9, "each_molecule's_bonds_to_the_face_Å": ["O–Ni 1.95, O–Ni 1.99"], "packings_relaxed_with_the_potential": 206, "DFT's_other_packings_above_it_eV_per_molecule": [0.0, 0.04]}, {"molecules_per_nm²": 3.21, "area_per_molecule_Å²": 31.2, "molecules_in_the_cell": 1, "k_points": "7×9, and 5×6 in r²SCAN+rVV10", "energy_of_the_equation_per_molecule_eV": {"rev-vdW-DF2": -1.56, "r²SCAN+rVV10": -1.96, "optB88-vdW": -1.74, "BEEF-vdW": -1.13}, "energy_per_area_in_rev-vdW-DF2_eV_per_nm²": -5.0, "change_of_work_function_eV": {"rev-vdW-DF2": -1.38, "r²SCAN+rVV10": -1.34, "optB88-vdW": -1.33, "BEEF-vdW": -1.2}, "change_of_moment_per_molecule_μB": {"rev-vdW-DF2": 0.1, "r²SCAN+rVV10": 0.2, "optB88-vdW": 0.1, "BEEF-vdW": 0.2}, "work_function_of_the_clean_slab_eV": {"rev-vdW-DF2": 5.36, "r²SCAN+rVV10": 5.01, "optB88-vdW": 5.38, "BEEF-vdW": 5.28}, "thickness_Å": 4.4, "each_molecule's_bonds_to_the_face_Å": ["O–Ni 1.95, O–Ni 2.00"], "packings_relaxed_with_the_potential": 212, "DFT's_other_packings_above_it_eV_per_molecule": [0.0, 0.05, 0.08]}], "between_the_densities": {"molecules_per_nm²_with_the_lowest_energy_per_molecule": {"rev-vdW-DF2": 4.81, "r²SCAN+rVV10": 4.81, "optB88-vdW": 4.81, "BEEF-vdW": 3.21}, "one_density_is_within_0.05_eV_of_the_lowest_in_every_method": true, "energy_of_each_added_molecule_eV": {"from 3.21 to 3.85 per nm²": {"rev-vdW-DF2": -1.3, "r²SCAN+rVV10": -1.9, "optB88-vdW": -1.5, "BEEF-vdW": -0.6}, "from 3.85 to 4.81 per nm²": {"rev-vdW-DF2": -1.9, "r²SCAN+rVV10": -2.2, "optB88-vdW": -2.2, "BEEF-vdW": -1.3}}, "note": "An added molecule's energy is a small difference between two layers, which magnifies their errors several times."}, "structure_of_one_layer": {"molecules_per_nm²": 4.81, "cell_Å": [[-4.901, 0.0, 0.0], [0.0, -4.244, 0.0], [0.0, 0.0, 30.0]], "atoms_Å": ["Ni -2.45 -2.83 1.00 held", "Ni -1.23 -3.54 3.00 held", "Ni -4.90 -0.01 5.00", "Ni -3.68 -0.71 6.96", "Ni 0.00 -2.83 1.00 held", "Ni -3.68 -3.54 3.00 held", "Ni -2.43 0.00 5.05", "Ni -1.21 -0.71 7.07", "Ni -1.23 -0.71 1.00 held", "Ni 0.00 -1.41 3.00 held", "Ni -3.67 -2.14 5.01", "Ni -2.49 -2.84 7.14", "Ni -3.68 -0.71 1.00 held", "Ni -2.45 -1.41 3.00 held", "Ni -1.24 -2.12 5.03", "Ni -4.91 -2.84 6.96", "O -0.74 -0.97 8.94", "P -1.74 -1.67 9.87", "O -2.58 -2.76 9.13", "O -2.74 -0.63 10.51", "C -0.82 -2.37 11.25", "C -1.62 -2.59 12.54", "H -2.80 0.23 9.94", "H 0.01 -1.67 11.42", "H -0.37 -3.31 10.88", "H -2.47 -3.28 12.38", "H -2.02 -1.64 12.92", "H -0.98 -3.03 13.32"]}, "run_times": ["rev-vdW-DF2 relaxation of a molecule in VASP, with the learned potential PET-MAD-S choosing the steps, 4 runs (13 atoms): 267 to 463 s each on 32 vCPUs (AMD EPYC, Intel Xeon).", "single points of a molecule in VASP, in rev-vdW-DF2, optB88-vdW, BEEF-vdW (13 atoms): 203 s on 32 vCPUs (Intel Xeon).", "single points of a molecule in VASP, in r²SCAN+rVV10 (13 atoms): 279 s on 32 vCPUs (AMD EPYC).", "rev-vdW-DF2 relaxation of a molecule in VASP, with the learned potential PET-MAD-S choosing the steps (2 atoms): 160 s on 8 vCPUs (AMD EPYC).", "single points of a molecule in VASP, in rev-vdW-DF2, optB88-vdW, BEEF-vdW (2 atoms): 206 s on 8 vCPUs (AMD EPYC).", "single points of a molecule in VASP, in r²SCAN+rVV10 (2 atoms): 183 s on 8 vCPUs (AMD EPYC).", "search over packings with the learned potential PET-MAD-S and D3, 15 runs (28 to 36 atoms): 119 to 433 s each on 16 vCPUs (AMD EPYC, Intel Xeon).", "rev-vdW-DF2 relaxation in VASP, with the learned potential PET-MAD-S choosing the steps, 18 runs (16 to 36 atoms): 667 to 9,831 s each on 16 vCPUs (AMD EPYC, Intel Xeon).", "single points in VASP, in rev-vdW-DF2, optB88-vdW, BEEF-vdW, with spin, 10 runs (16 to 36 atoms): 2,294 to 3,732 s each on 32 vCPUs (AMD EPYC, Intel Xeon).", "single points in VASP, in r²SCAN+rVV10, with spin, 6 runs (16 to 36 atoms): 3,562 to 5,788 s each on 32 vCPUs (AMD EPYC, Intel Xeon)."]}